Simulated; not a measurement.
{"film": "amorphous In₂O₃", "defect": "one F in place of an O", "series": "F atoms in place of O in amorphous In₂O₃, from site to site", "method": "Plane-wave PAW DFT in our DFT code, at the one k-point (¼, ¼, ¼) and at the film's own fixed lattice. r²SCAN found the structures, with the middle of a smooth cutoff at 330 eV in the searches and then at 540 eV. HSE06, DD-PBE0 and HISS are single points at those structures, at 510 eV. DD-PBE0 has 1/ε∞ = 0.243 of exact exchange, by the film's calculated ε∞, and HISS is a double range-separated hybrid. An even number of electrons was relaxed without spin, and then tested for a lower magnetic state in r²SCAN, but not in the hybrids. \"HSE06, relaxed\" is no single point, but has each structure converged again in HSE06. At each charge DFT relaxed starting structures about the site. Where a first round of those gave a form of the wanted sort, with an even number of electrons, a learned potential proposed more. The lowest form of that sort was taken, which needn't be the lowest in the cell. Where hops were searched, it then settled, step by step, into any lower minimum that it reaches with its charge kept, either over less than 0.2 eV or, if that minimum is no hop away, by a way no higher than its lowest hop. The film wasn't annealed about it. At +1 it's the ion F⁻ at the chosen O's site, or within 2.5 Å of it. At −1, r²SCAN searched for a form that traps two further electrons on metals, of which one lies within 4.2 Å of that site or of the ion. Where there is none, or the level (+1/−1) lies over the conduction edge, it's a shallow donor as far as this search shows, and any such trap is at most metastable. Its starts had the ion at or beside its site, so that form and level are for an ion that has had no time to diffuse away. Parting into a neutral vacancy and a distant ion is often lower, and is estimated apart, where both were calculated. That adds the vacancy's formation energy to that of the added ion that is its cell's lowest in r²SCAN, with no interaction or barrier. Charge 0 wasn't searched, since all three traps of one electron that we tested gave it to the band in a larger cell. A hop moves the defect by over 1.5 Å, or changes which anions are bonded to each other. It keeps its charge all the way, and in r²SCAN has a barrier back of at least 0.15 eV. Ways on which the charge leaves for a band weren't aimed at, and don't count. A move of under 2.5 Å counts only if the ion both loses a metal and gains one. Changing places with an O was hardly searched. A hop may only cross the void that it's in, and leaving that can take several times as much, so the lowest doesn't show how mobile it is. Its hops were aimed at places between the film's atoms. Most leave its own site vacant, though an O may move in. Those by way of a second vacancy, which may be far lower, weren't searched. A hop's barrier is r²SCAN's highest saddle over the start, with no zero-point energy or correction for images. Where it has several, those within 0.1 eV of that one were tested too, and some lower ones, as where its prefactor is large. Its rate adds the waiting time over any of them that lengthens the wait by a quarter or more in some method. An untested one may still be the slowest. A rate is along that one way, and counts no time in any minimum but the start. A hop's end may fall further. A single hop may be undone, so these aren't the activation energies of diffusion. Climbing-image nudged elastic bands (NEBs) ran towards the likeliest neighbouring minima. A saddle was sought at each hump, and any that converged was relaxed down both sides, until saddles, or NEBs with no hump, joined the two ends, or a few rounds had run. The lowest hops found are given, with each sort of end in turn. Rates are from harmonic transition-state theory with quantum modes and no thermal expansion, times Skodje and Truhlar's tunnelling factor for a parabolic barrier. A prefactor is one saddle's rate divided by exp(−barrier/kT), so it includes the zero-point energy, which the barrier leaves out. Every method's rate has r²SCAN's prefactor, in which any other mode within 15 cm⁻¹ of zero counts as 15. The modes are the whole cell's, at the lower cutoff. Structures and charges are r²SCAN's. A way that was still unjoined after a few rounds of NEBs was dropped, unless those put it under every joined hop, in which case more were run. In, Ga and Zn count as bonded to O, F or N within 2.65, 2.35 and 2.5 Å, and to Cl within 0.35 more. Two anions are bonded within 2.1 Å, or 2.3 with Cl. A metal's count of O leaves out an added O₂. Its bond to O is broken or made if it passes that length by 0.15 Å on both sides.", "film's_making": "The film is modelled by 7 cubic, periodic and stoichiometric cells of 180 atoms, with no surface and no hydrogen of their own. A learned potential cooled each from a melt, at 30 K/ps from 1,900 to 700 K, at no pressure. Most compositions were cooled more slowly, but those like this one then tend to crystallise. 5 more of this film's cells were dropped for beginning to crystallise. r²SCAN relaxed the cells to zero pressure, though a cube keeps a shear stress of about 1 GPa, and aged them: it put a vacancy (neutral, and +2) or a proton at each O, or a hydride beside each metal atom, relaxed, undid that and relaxed again, and kept any form that was over 0.04 eV lower with no O–O or metal–metal bond. A wider search can still find lower ones. A sputtered or ALD film isn't made so, and its structure may differ.", "known_errors": "At 14 sites of seven such defects in two compositions, r²SCAN's search was repeated with about twice the starts and paths. Two, of F and Cl in an O's place, found lower starts and hadn't ended. Of the others' 14 lowest barriers, eight stayed within 0.05 eV, and six fell, by 3 to 23%, so a lower hop is often missed. Converged again in cells four times as large, in r²SCAN at the lower cutoff, 13 barriers moved by 0.06 eV (root mean square; 4% of their mean), and one of them by about 20%. Another, which moves 26 atoms, didn't converge there. At the same structures, 94 r²SCAN barriers, none of them O₂'s, differed in VASP by 0.05 eV (root mean square; 4% of their mean), and the oxide ion's by 9%. Against the RPA at the same structures, 131 barriers of F, Cl, N₂ and the oxide ion differed by 8% in r²SCAN, 4% in HSE06, 5% in DD-PBE0 and 14% in HISS (root mean squares, over their mean of 1.3 eV). These defects' prefactors weren't tested, and nor was the harmonic approximation.", "lab_check": "We know of no measured barrier or rate that is surely this defect's, so these values are unchecked.", "cell": {"atoms": "In72 O108", "side_Å": 13.55, "film's_density_g/cm³": 6.77}, "site": "cell 2, site 152 (In4), an O that was chosen at random, apart from its cell's others", "charges": [{"charge": "+1", "start": {"it_is": "a fluoride ion", "its_anions": [{"atom": "F", "its_metals_(and_how_many_O_each_has)": "In at 2.17 Å (4 O), In at 2.41 Å (4 O), In at 2.60 Å (5 O)", "Bader_charge_e": -0.8}]}, "search": "54 relaxations at neighbouring places, 37 NEBs and 41 saddles, some of which may be the same", "hops": [{"hop": "F moves to another place", "its_move_Å": 3.23, "its_metals": {"kept": "In", "lost": "In2", "gained": "In2"}, "from_its_site_at_the_start_and_the_end_Å": [0.3, 3.1], "an_O_ends_within_1_Å_of_where_it_was": false, "saddles_on_the_way": 1, "film's_change": {"furthest_move": "F by 3.23 Å", "move_over_0.5_Å": "1 F, 1 In and 1 O", "bonds_broken": "2 In–O", "bonds_made": "1 In–O"}, "saddle": {"its_unstable_mode_moves_most": "F", "its_anions": [{"atom": "F", "its_metals_(and_how_many_O_each_has)": "In at 2.04 Å (4 O)", "Bader_charge_e": -0.79}], "atoms_within_3.5_Å_of_the_moving_F_xyz": "F 0.00 0.00 0.00; In -0.82 -1.20 -1.43; O -2.02 -1.94 0.06; O -0.28 2.79 0.50; O 0.88 -0.66 -2.64; O 2.00 1.82 -1.07; In 2.59 -0.19 -1.46; In -2.16 2.09 0.03; O -0.30 -0.73 3.09; O -3.03 0.58 -1.10; In 1.71 -0.23 2.93; In -1.05 -2.80 1.61; O 0.22 -3.18 -1.32; O 2.03 1.80 2.19", "imaginary_wavenumber_cm⁻¹": 108}, "end": {"it_is": "a fluoride ion", "its_anions": [{"atom": "F", "its_metals_(and_how_many_O_each_has)": "In at 2.33 Å (4 O), In at 2.35 Å (5 O), In at 2.35 Å (4 O)", "Bader_charge_e": -0.81}]}, "end_over_the_start_eV": {"r²SCAN": 0.37, "HSE06": 0.32, "DD-PBE0": 0.33, "HISS": 0.34, "HSE06, relaxed": 0.34}, "barrier_eV": {"r²SCAN": 0.67, "HSE06": 0.68, "DD-PBE0": 0.68, "HISS": 0.8, "HSE06, relaxed": 0.68}, "barrier's_range_across_methods": {"eV": 0.13, "percent_of_their_mean": 18}, "zero-point_change_eV": -0.02, "rates": {"100 °C": {"prefactor_THz": 13.0, "log10_of_the_rate_per_second": {"r²SCAN": 4.1, "HSE06": 3.9, "DD-PBE0": 3.9, "HISS": 2.4, "HSE06, relaxed": 3.9}, "range_in_decades": 1.7}, "250 °C": {"prefactor_THz": 13.0, "log10_of_the_rate_per_second": {"r²SCAN": 6.7, "HSE06": 6.5, "DD-PBE0": 6.5, "HISS": 5.4, "HSE06, relaxed": 6.6}, "range_in_decades": 1.2}, "400 °C": {"prefactor_THz": 12.0, "log10_of_the_rate_per_second": {"r²SCAN": 8.1, "HSE06": 8.0, "DD-PBE0": 8.0, "HISS": 7.1, "HSE06, relaxed": 8.0}, "range_in_decades": 1.0}}}], "barriers_of_the_other_hops_that_were_found,_in_r²SCAN_at_the_lower_cutoff_eV": [1.88, 2.26, 2.45, 2.62, 2.74], "notes": ["While its hops were searched, it settled 0.20 eV under the first search's lowest form, in r²SCAN, and they start from there."]}], "note_on_the_runs": "A run of rough relaxations has up to four, with the time of all and the steps of the longest.", "run_times": ["rough r²SCAN relaxations of a search, in our DFT code, 15 runs (180 atoms): 360 to 3,931 s each on 4 vCPUs (AMD EPYC, AMD EPYC 9755, Intel Xeon).", "rough r²SCAN bands, with their saddles and descents, in our DFT code, 37 runs (180 atoms): 256 to 6,826 s each on 4 vCPUs (AMD EPYC, AMD EPYC 9755, Intel Xeon).", "r²SCAN saddle search and single point, in our DFT code (180 atoms): 347 s on 8 vCPUs (AMD EPYC 9755).", "single points in HSE06, DD-PBE0, HISS, with the search for lower states, in our DFT code, 2 runs (180 atoms): 40 to 44 s each on one H100.", "HSE06 saddle search and single point, in our DFT code (180 atoms): 31 s on one H100.", "r²SCAN relaxation and single point, in our DFT code (180 atoms): 370 s on 8 vCPUs (AMD EPYC 9755).", "HSE06 relaxation and single point, in our DFT code (180 atoms): 22 s on one H100.", "the whole cell's rough r²SCAN force constants, by finite differences, in our DFT code, 2 runs (180 atoms): 229 to 273 s each on one H100."]}